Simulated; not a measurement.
{"formula": "W6Mn6C", "space_group": "Fd-3m", "property": "a calculation that gave no result", "of": {"calculation": "magnetocrystalline anisotropy", "settings": {"functional": "r2SCAN", "self-consistent": false}}, "method": {"name": "magnetocrystalline anisotropy, for the crystal as relaxed in r²SCAN", "program": "dft"}, "notes": ["The remaining notes are on the crystal's structure and ground state.", "r²SCAN can give a metal moments that are too large, or that the real one lacks, and can choose the wrong order."], "caution": "The crystal's structure or ground state is in some doubt; see the notes after the results.", "structure": {"origin_choice": 2, "cell": {"a": 11.048}, "sites": [["W", "48f", 0.4291, 0.125, 0.125], ["Mn", "16c", 0, 0, 0], ["Mn", "32e", 0.2059, 0.2059, 0.2059], ["C", "8b", 0.375, 0.375, 0.375]], "relaxed_in": "r²SCAN", "starting_structure": "a guess, made by putting other elements into another crystal's structure, and relaxing or resizing it with learned potentials"}, "ground_state": {"method": "r²SCAN", "program": "dft", "energy_above_hull_meV_per_atom": 88, "magnetic_order": "antiferromagnetic"}, "notes_on_the_results": {"notes": ["The anisotropy is not settled, since the spins' response to spin–orbit coupling comes out unstable. An unstable response may be the method's fault, or the calculated collinear order may be no minimum.", "The remaining notes are on the crystal's structure and ground state.", "In its magnetic order, a distortion strains the crystal by up to 0.3% and shifts atoms by up to 0.02 Å, which is averaged out in the structure that is given."]}, "run_times": {"this_calculation": ["r²SCAN single point with force-theorem magnetic anisotropy, stopped by an error, 3 runs (26 atoms, 5×5×5 k-mesh, spin-polarised): 3.8 to 4.4 min each on 16 vCPUs, summing to 12 min."]}}